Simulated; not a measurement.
{"reaction": "Rh(CH2CHCH2)(CO)2 + N2H4 → Rh(CH2CHCH2)(NH2)2(CO)2", "what": "Oxidative addition in the gas: the metal inserts into the N–NH2 bond of N2H4.", "abbreviations": {"CH2CHCH2": "allyl"}, "about": "One reaction of two uncharged molecules in the gas. The first is a precursor for atomic layer or chemical vapour deposition, a fragment of one or the product of its earlier exchanges, and the other a co-reactant, etchant, by-product or radical that it may meet. Such reactions run where doses overlap, and are only analogues of those on a surface. The reaction was listed by rule, so the same pair may react faster in another way, and its molecules may never have been made. Each is taken as a monomer, though some, such as BH3 and many of Al's, dimerise. Formulas show which atoms are joined, and no multiple bonds.", "method": {"program": "PySCF 2.15.1, in Gaussian basis sets with density fitting. Elements beyond Kr have scalar-relativistic core potentials, and lighter ones no relativity.", "search": "The learned potential OrbMol-v2 searched each molecule's shapes, conformers and spins. It sought the path from random guesses with the bonds half made, and by drawing the free molecules together, and followed each saddle down on both sides. Isomers of one complex are taken to interconvert freely.", "structures": "The lowest few forms of each molecule and the lowest path's saddles were relaxed in ωB97X-D3(BJ), in def2-TZVP with def2-SVP on C and H. So were that path's intermediates, and the reactants' complex and the deepest one where the potential binds them by over 34 kJ/mol, in one whole spin. That functional also gave the harmonic vibrations (by finite differences), the dipoles, the Mayer bond orders and the Hirshfeld charges, whose free atoms are spherical, spin-restricted Hartree–Fock ones.", "energies": "Single points on those structures in def2-TZVPD, with no counterpoise correction. ωB97M-V is the main method, and each molecule has the spin that is lowest in it. Open shells are unrestricted, and so is a singlet saddle, pair's complex or molecule with a partly filled d shell, where ωB97X-D3(BJ) finds that lower. Those states were tested for stability only in that functional, from which the others start. The d⁰ molecules of Cr, Ru and Os were tested too, unless a doubt says otherwise, but are taken as open shells only where all four functionals prefer that by 8 kJ/mol or more, since exact exchange favours it. Other singlet molecules are restricted and untested. r²SCAN has no exact exchange, and usually puts barriers too low. Spin–orbit coupling is left out, but for the levels of free O, OH and halogen atoms, which are from separate first-order PBE0 runs in our DFT code.", "CCSD(T)": "On restricted Hartree–Fock orbitals with a frozen core, in def2-TZVPP, plus MP2's change on going to def2-QZVPP. It isn't extrapolated to a complete basis. Transition metals' outer s and p shells, and the d shells of Ga to Br and In to I, are correlated in these valence bases with no counterpoise correction, which overbinds their saddles and complexes (by up to 26 kJ/mol, or 39%, in a few tests in MP2).", "thermal_terms": "Ideal gases at 1 bar, of rigid rotors with unscaled harmonic vibrations, each in one conformer. The entropy of modes under about 100 cm⁻¹ is damped by Grimme's formula. All the methods share these terms.", "rates": "Transition-state theory from the free reactants over each saddle, with Eckart's tunnelling. That is in series with their meeting, as hard spheres 5 Å across, and with the products' parting, by detailed balance with such a meeting (or for a single product, with its falling apart at kT/h). They're forward rates, in the limit of high pressure, with any complex in a steady state. An error of 10 kJ/mol changes one eightfold at 300 °C. The shared entropies' error can be tenfold too, and isn't in the spread."}, "known_errors": ["Against measurements on small molecules, ωB97M-V missed three of our five marks. Its reaction enthalpies are off by 7 kJ/mol on average (8%) in 27 cases with no transition metal, which passed, and by 20 (24%) in 14 with one, which missed. Its 16 rates of abstraction are off threefold on average, which passed. Its 12 other rates are off twentyfold, and their changes between like cases by 106%, which missed. The worst are its only two of transition metals: Ti(NMe2)4 with NH3 is ten million times too slow, for no known reason, and Fe(CO)4 with H2, which changes spin, 20,000 times too fast. Its 20 activation energies are off by 7 kJ/mol (42%), which missed. In that order CCSD(T), which lacks that Ti case, is off by 6%, 16%, elevenfold, eightfold and 21%. Four more cases have no calculated rate. Nearly all the rates are of silanes and germanes, and none is of Mo, W, Ru, Rh or Ir, nor of an exchange between centres, a silylation, an addition to an oxo or a transfer of O.", "In 47 random cases with a rate, most of them small, a separate search from other random starts gave one over ten times higher in 1 (2%), by 300,000 times, and over ten times lower in 2.", "DFT refines only the potential's lowest saddle for a stage, unless that fails. "], "molecules": {"Rh(CH2CHCH2)(CO)2": {"spin": "singlet", "charges_e": ["Rh +0.16"], "dipole_D": 2.03, "symmetry_number": 1}, "N2H4": {"spin": "singlet", "reacting_bonds": ["N–N 1.42 Å, order 1.08"], "charges_e": ["N -0.23"], "dipole_D": 2.04, "symmetry_number": 2}, "Rh(CH2CHCH2)(NH2)2(CO)2": {"spin": "singlet", "reacting_bonds": ["Rh–N 2.07 Å, order 0.91", "Rh–N 2.05 Å, order 0.87"], "charges_e": ["Rh +0.43"], "dipole_D": 2.28, "symmetry_number": 1}}, "the_parted_bond_in_the_product": "N–N 2.92 Å, order 0.00", "reaction_enthalpy_at_298_K_kJ_mol": {"ωB97M-V": 39.3, "PW6B95-D3(BJ)": 46.8, "PBE0-D3(BJ)": 46.3, "r²SCAN-D4": 11.6, "CCSD(T)": 20.4, "range": "35.2 kJ/mol, 107% of their mean size", "signs": "agree"}, "of_which_zero_point_kJ_mol": -0.6, "reaction_entropy_at_298_K_J_mol_K": -164.8, "ωB97M-V_reaction_free_energy_at_1_bar_kJ_mol": {"100 °C": 100.7, "200 °C": 116.7, "300 °C": 132.2, "400 °C": 147.4}, "paths": [{"whole_spin": "singlet", "tries": 312, "path": "The lowest found. A lower one may exist.", "stages": [{"saddle_between": "the reactants' complex and the product, by descents on the potential, whose saddle is like this one", "imaginary_mode_cm-1": "800i", "enthalpy_over_the_free_reactants_at_298_K_kJ_mol": {"ωB97M-V": 205.7, "PW6B95-D3(BJ)": 194.2, "PBE0-D3(BJ)": 191.6, "r²SCAN-D4": 146.3, "CCSD(T)": 171.0, "range": "59.4 kJ/mol, 33% of their mean size", "signs": "agree"}, "of_which_zero_point_kJ_mol": -3.4, "entropy_at_298_K_J_mol_K": -167.3, "parting": ["N–N 2.01 Å, order 0.57"], "forming": ["Rh–N 2.23 Å, order 0.53", "Rh–N 2.00 Å, order 0.64"], "charge_on_the_first_reactants_atoms_e": 0.02, "spin_on_them": -0.39, "structure_Å": "Rh 0.00 0.00 0.00; C -2.03 0.03 -0.66; H -2.69 -0.48 0.06; H -2.29 1.10 -0.67; C -2.20 -0.58 -2.00; H -2.18 -1.68 -2.04; C -2.31 0.08 -3.17; H -2.37 1.18 -3.20; H -2.41 -0.45 -4.12; C 1.78 0.24 0.75; O 2.80 0.41 1.22; C -0.64 -1.00 1.45; O -1.07 -1.63 2.30; N 0.74 -0.95 -1.88; H 1.68 -0.80 -2.22; H 0.12 -0.96 -2.68; N 0.42 1.02 -1.66; H 1.33 1.35 -1.96; H -0.26 1.10 -2.41"}]}], "rates": {"°C": [100, 200, 300, 400], "log10_rate_constant_cm3_per_molecule_and_s": {"ωB97M-V": [-43.8, -37.6, -33.5, -30.5], "PW6B95-D3(BJ)": [-42.2, -36.3, -32.4, -29.6], "PBE0-D3(BJ)": [-41.8, -36.0, -32.2, -29.4], "r²SCAN-D4": [-35.5, -31.0, -28.0, -25.9], "CCSD(T)": [-38.9, -33.7, -30.3, -27.9], "range": [8.3, 6.6, 5.5, 4.6]}, "ωB97M-V_log10_chance_per_collision": [-34.4, -28.2, -24.2, -21.3], "ωB97M-V_limited_at_300_°C_by": "a saddle", "ωB97M-V_tunnelling_factor_at_the_highest_saddle": [1.5, 1.3, 1.2, 1.1]}, "doubts": ["A single product has to lose its energy in collisions, so at a reactor's low pressure the rate can be far lower, or the product may fall apart in another way.", "Some of these results are doubtful; see the notes after them."], "notes_on_the_results": {"doubts": ["In ωB97X-D3(BJ) Rh(CH2CHCH2)(NH2)2(CO)2 has a singlet form at least 153 kJ/mol lower, in which a new C–N bond has formed and a ligand has left the Rh, so it may not last.", "The singlet saddle mixes spins (⟨S²⟩ is 0.21 in ωB97M-V, for 0), so one determinant describes it poorly, and nothing was projected out."]}, "run_times": ["search over shapes, conformers and spins, with the learned potential OrbMol-v2, 3 runs (6 to 19 atoms): 16 to 152 s each on 4 vCPUs (AMD EPYC).", "ωB97X-D3(BJ) relaxations and vibrations, and single points in four functionals, in PySCF, 2 runs (13 to 19 atoms): 844 to 4,242 s each on 8 vCPUs (AMD EPYC, Intel Xeon).", "ωB97X-D3(BJ) relaxations and vibrations, and single points in four functionals, in PySCF (6 atoms): 35 s on 4 vCPUs (AMD EPYC).", "search for a reaction's path, with the learned potential OrbMol-v2, 3 runs (19 atoms): 1,077 to 1,246 s each on 16 vCPUs (AMD EPYC).", "ωB97X-D3(BJ) saddle search and vibrations, and single points in four functionals, in PySCF (19 atoms): 4,969 s on 8 vCPUs (AMD EPYC).", "CCSD(T) in a triple-zeta basis, and MP2 in that and a quadruple-zeta one, in PySCF, 2 runs (19 atoms): 10,080 to 12,175 s each on 32 vCPUs (AMD EPYC, Intel Xeon).", "CCSD(T) in a triple-zeta basis, and MP2 in that and a quadruple-zeta one, in PySCF (13 atoms): 2,794 s on 16 vCPUs (AMD EPYC).", "CCSD(T) in a triple-zeta basis, and MP2 in that and a quadruple-zeta one, in PySCF (6 atoms): 22 s on 4 vCPUs (AMD EPYC)."]}